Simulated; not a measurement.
{"material": "I4/mcm Ba₃SiO₅(110) on P2/c YTaO₄(001)", "family": "junctions of semiconductors and insulators", "design": {"substrate": "YTaO4", "film": "Ba3SiO5", "fit": 1}, "method": "One abrupt interface between two stoichiometric slabs in vacuum, at 0 K, with the film strained to the substrate. Indices are on the axes of each space group's standard setting. Each crystal was relaxed beforehand in r²SCAN+rVV10 in VASP. The learned potential PET-MAD ranked its faces and endings, and with D3 chose the arrangement, and but for magnetic metals and some other magnets set the film's thinning and inner displacements and each slab's far face, which DFT holds as they are. r²SCAN+rVV10 in our DFT code (PAW, 480 eV, dipole correction) relaxed up to 6 Å on each side of the interface, and the same atoms of each slab alone, for up to three pairs of endings. The values are those of the pair with the highest work of separation less the cost of its two cuts, which is the potential's less what the bare slabs gain in DFT. Band edges are those of the unstrained bulk crystals in HSE06, plus any spin–orbit shift from r²SCAN in VASP, lined up by the atoms' potentials in each slab's middle, and followed to the interface along any field there.", "check_against_measurements": {"summary": "The valence offsets were compared with published measurements on 103 pairs, whatever face was measured, and the conduction offsets on 40, many of them derived from measured gaps. They were 0.91 and 0.93 eV off (root mean square). Half of the valence offsets were within 0.38 eV, but 19 missed by over 1 eV, and the worst by 3.9 eV. Sorted afterwards, those with a face that is said to be made neutral by a partly filled plane, or with a warning of a field, did no better than predicting no change, and those with a gap of over 6 eV were about 1.2 eV off. The work and the dipole are unchecked. About a fifth of the library was added after this comparison: most of its magnets, ordered alloys and semimetals, every crystal of over 24 atoms, and those with Pr, Nd or a noble gas.", "properties": {"valence offset": {"bar": "missed, with a mean error in a change of 0.92 eV, against a bar of 0.35 and 1.76 for predicting no change", "least_change_taken_as_resolved": "0.95 eV"}, "conduction offset": {"bar": "missed, with a mean error in a change of 0.70 eV, against a bar of 0.35 and 1.42 for predicting no change", "least_change_taken_as_resolved": "0.95 eV"}}}, "known_limit": "Our DFT code often warns that a k-mesh, which is shifted off Γ, lacks the crystal's symmetry. For 107 bulk crystals with that warning, the HSE06 gaps were within 0.1 eV of VASP's. Its effect on the slabs is untested.", "warnings": ["Nothing tests how far the two crystals would react in time, or whether this interface could be grown. Other faces, endings or oxygen contents can give very different values."], "caution": "Some of these results are doubtful; see the notes after them.", "substrate": {"formula": "YTaO4", "space_group": "P2/c", "lattice_lengths_A": [5.108, 5.432, 5.293], "face": "(001)", "cells_in_the_ending": 1, "outer_planes_before_relaxing": "O, O at 0.5 Å, YTa at 1.3 Å, O at 2.1 Å (the cut goes through a plane of O₂, and leaves it partly filled, with O)", "on_the_relaxed_bare_face": "each element's outermost atom lies at a depth of 0.0 Å for O, 1.1 Å for Ta and 1.1 Å for Y", "hse06_gap_eV": 5.63, "r2scan_rvv10_gap_without_spin_orbit_coupling_eV": 4.56, "spin_orbit_coupling_included": true, "bare_ionisation_energy_eV": 8.63, "bare_electron_affinity_eV": 3.0}, "film": {"formula": "Ba3SiO5", "space_group": "I4/mcm", "lattice_lengths_A": [7.252, 7.252, 11.241], "face": "(110)", "cells_in_the_ending": 1, "outer_planes_before_relaxing": "Ba₂O₂, Ba at 0.7 Å, O₂ at 1.3 Å, Ba₂Si₂O₄ at 2.6 Å", "on_the_relaxed_bare_face": "each element's outermost atom lies at a depth of 0.0 Å for O, 0.1 Å for Ba and 2.6 Å for Si", "note": "The lattice lengths are the unstrained crystal's, and the bare levels the strained film's.", "hse06_gap_eV": 4.94, "r2scan_rvv10_gap_without_spin_orbit_coupling_eV": 3.93, "spin_orbit_coupling_included": true, "bare_ionisation_energy_eV": 4.57, "bare_electron_affinity_eV": -0.37}, "fit": "1 cell of Ba₃SiO₅(110) on 2 of YTaO₄(001), with [1-1-1] along [110], in 55.5 Å² and 156 atoms; the film is strained by −0.4% and −3.4% in the plane and +1.9% along its normal", "values": {"valence_offset_eV": 1.67, "conduction_offset_eV": 0.98, "work_of_separation_J_per_m2": 1.77, "shortest_distance_across_A": 2.14, "interface_dipole_eV": -2.39, "alignment": "staggered (type II), with the lower conduction edge in YTaO₄ and the higher valence edge in Ba₃SiO₅"}, "standard_errors": {}, "definitions": {"valence_offset_eV": "The film's valence edge less the substrate's.", "conduction_offset_eV": "The film's conduction edge less the substrate's.", "work_of_separation_J_per_m2": "The energy to part the interface into two relaxed slabs, with the film still strained.", "shortest_distance_across_A": "The shortest distance between an atom of the substrate and one of the film.", "interface_dipole_eV": "How far joining raises the film's levels against the substrate's, from where a common vacuum level puts them."}, "search": ["the learned potential PET-MAD, with D3's dispersion, relaxed 64 placings of 3 pairs of endings, and has a work of separation of 1.77 J/m² for this one", "YTaO₄ ends, before relaxing and in one cell of its face, in O, O at 0.5 Å, YTa at 1.3 Å, O at 2.1 Å (the cut goes through a plane of O₂, and leaves it partly filled, with O)", "Ba₃SiO₅ ends, before relaxing and in one cell of its face, in Ba₂O₂, Ba at 0.7 Å, O₂ at 1.3 Å, Ba₂Si₂O₄ at 2.6 Å"], "other_endings": ["in the same DFT with Ba₃SiO₅ ending in Ba, O₂ at 0.6 Å, Ba₂Si₂O₄ at 1.9 Å, which ranks 0.44 J/m² behind: valence offset +2.44 eV, conduction offset +1.74 eV, dipole −1.83 eV and work of separation 1.33 J/m², with a bare ionisation energy of 4.37 eV for Ba₃SiO₅ and O–Y nearest across (its joined cell's furthest atom, of O, moved 1.52 Å; less sure, for a rearranged joined cell)", "in the same DFT with Ba₃SiO₅ ending in BaO, Ba at 0.7 Å, O₂ at 1.3 Å, Ba₂Si₂O₄ at 2.6 Å (the cut goes through a plane of Ba₂O₂, and leaves it partly filled, with BaO), which ranks 0.53 J/m² behind: valence offset +2.74 eV, conduction offset +2.05 eV, dipole −1.72 eV and work of separation 1.23 J/m², with a bare ionisation energy of 4.17 eV for Ba₃SiO₅ and O–Y nearest across (its joined cell's furthest atom, of O, moved 2.15 Å; less sure, for a rearranged joined cell)"], "bonding": "shortest distance across 2.14 Å (O–Y, the film's atom first); contacts within 1.17 times their covalent radii and 0.7 Å of both atoms' shortest: O–Y 3.6 per nm² at 2.14–2.15 Å, Ba–O 10.8 per nm² at 2.62–2.86 Å", "structure": {"cell_A": [[5.108, 5.432, 0.0], [-5.108, 5.432, 0.0], [0.0, 0.0, 53.76]], "symbols": "O O Y Ta O O O O Y Ta O O O O Y Ta O O O O Y Ta O O O O Y Ta O O O O Y Ta O O O O Y Ta O O O O Y Ta O O O O Y Ta O O O O Y Ta O O O O Y Ta O O O O Y Ta O O O O Y Ta O O O O Y Ta O O Ba O O Ba Ba Si Si O O O O O O Ba Ba Ba O O Ba O O Ba Ba Si Si O O O O O O Ba Ba Ba O O Ba O O Ba Ba Si Si O O O O O O Ba Ba Ba O O Ba O O Ba Ba Si Si O O O O O O Ba Ba Ba O O", "substrate_atoms": 84, "positions_from_the_learned_potential_A": [[0.2, 2.72, 7.16], [-1.8, 5.75, 7.34], [1.83, 4.14, 8.25], [-0.7, 6.94, 8.21], [-4.49, 5.81, 8.96], [-2.02, 7.9, 9.3], [0.45, 2.99, 9.77], [3.04, 5.03, 10.03], [-3.46, 6.72, 10.85], [-0.89, 9.25, 10.87], [0.25, 5.04, 11.67], [-2.24, 8.46, 12.08], [0.13, 2.42, 12.29], [-2.38, 5.88, 12.71], [1.35, 4.16, 13.5], [-1.2, 7.09, 13.5], [-0.02, 5.88, 14.29], [-2.53, 7.81, 14.77], [-0.17, 8.48, 14.85], [2.42, 4.99, 15.34], [1.05, 1.27, 16.13], [-1.5, 9.21, 16.13], [-0.32, 10.42, 16.92], [2.28, 3.05, 17.4], [-0.47, 7.81, 17.48], [-2.98, 5.88, 17.97], [0.75, 4.16, 18.76], [-1.8, 7.09, 18.76], [-0.62, 5.88, 19.55], [1.98, 2.42, 19.96], [-0.74, 8.48, 20.21], [1.81, 5.01, 20.62], [0.49, 1.28, 21.37], [3.02, 3.83, 21.4], [4.01, 5.17, 22.29], [1.8, 2.88, 22.49], [-0.85, 7.92, 22.97], [-3.62, 5.69, 23.21], [0.38, 4.0, 24.22], [-2.21, 6.79, 23.84], [-1.25, 5.71, 24.99], [2.0, 2.42, 25.01], [0.2, 8.15, 7.16], [3.31, 5.75, 7.34], [-3.28, 4.14, 8.25], [-0.7, 1.51, 8.21], [0.62, 5.81, 8.96], [-2.02, 2.47, 9.3], [0.45, 8.42, 9.77], [-2.07, 5.03, 10.03], [1.64, 6.72, 10.85], [-0.89, 3.82, 10.87], [0.25, 10.48, 11.67], [-2.24, 3.03, 12.08], [0.13, 7.85, 12.29], [2.73, 5.88, 12.71], [-3.75, 4.16, 13.5], [-1.2, 1.66, 13.5], [-0.02, 0.44, 14.29], [2.58, 7.81, 14.77], [-0.17, 3.05, 14.85], [-2.68, 4.99, 15.34], [1.05, 6.7, 16.13], [-1.5, 3.77, 16.13], [-0.32, 4.99, 16.92], [-2.83, 3.05, 17.4], [-0.47, 2.38, 17.48], [2.12, 5.88, 17.97], [0.75, 9.59, 18.76], [3.31, 7.09, 18.76], [4.49, 5.88, 19.55], [1.98, 7.83, 19.98], [-0.75, 3.07, 20.19], [-3.27, 4.99, 20.59], [0.48, 6.71, 21.42], [-2.07, 3.83, 21.42], [-1.05, 5.15, 22.31], [1.8, 8.3, 22.54], [-0.83, 2.5, 22.86], [1.46, 5.75, 23.43], [0.35, 9.51, 24.17], [3.0, 6.8, 23.83], [4.13, 5.79, 24.84], [2.4, 7.93, 25.14], [2.95, 4.03, 46.6], [-2.15, 5.76, 46.15], [-2.16, 2.3, 46.16], [-0.41, 4.03, 44.99], [1.21, 9.47, 44.99], [2.94, 6.67, 44.96], [-2.15, 6.83, 44.95], [-0.88, 7.88, 44.99], [1.67, 5.61, 45.0], [1.68, 2.45, 45.0], [4.22, 5.62, 45.0], [2.94, 7.53, 43.55], [-2.16, 5.97, 43.55], [2.95, 4.03, 42.96], [0.4, 1.32, 42.31], [0.39, 6.75, 42.32], [0.45, 9.46, 42.35], [0.34, 4.04, 42.35], [-2.16, 4.03, 41.6], [2.99, 5.8, 40.99], [-2.19, 7.7, 40.98], [-0.3, 9.45, 39.66], [1.09, 4.05, 39.66], [-2.17, 6.74, 39.66], [2.96, 6.76, 39.66], [-0.85, 2.32, 39.66], [-3.47, 5.75, 39.66], [1.62, 7.69, 39.66], [-0.84, 5.8, 39.66], [-2.19, 7.7, 38.33], [2.98, 5.8, 38.33], [-2.16, 4.03, 37.75], [0.39, 6.75, 37.04], [0.39, 1.32, 37.05], [0.4, 4.03, 37.04], [0.39, 9.46, 37.04], [2.95, 4.03, 36.34], [-2.12, 5.8, 35.76], [2.91, 7.7, 35.76], [-0.3, 4.01, 34.43], [1.09, 9.48, 34.43], [2.94, 6.74, 34.43], [-2.15, 6.76, 34.43], [-0.85, 7.75, 34.43], [1.64, 5.75, 34.43], [1.62, 2.26, 34.43], [4.27, 5.8, 34.43], [2.92, 7.7, 33.1], [-2.13, 5.8, 33.1], [2.95, 4.03, 32.52], [0.39, 1.31, 31.79], [0.4, 6.74, 31.79], [0.36, 9.48, 31.79], [0.43, 4.0, 31.8], [-2.16, 4.02, 31.11], [2.92, 5.84, 30.53], [-2.13, 7.7, 30.53], [-0.38, 9.48, 29.12], [1.17, 4.0, 29.11], [-2.11, 6.68, 29.25], [2.91, 6.82, 29.22], [-0.86, 2.34, 29.21], [-3.46, 5.74, 29.26], [1.61, 7.81, 29.23], [-0.8, 5.7, 29.31], [-2.05, 7.55, 27.89], [2.88, 5.89, 27.89], [-2.16, 4.14, 27.16], [0.46, 6.77, 26.79], [0.38, 1.33, 26.85], [0.2, 3.93, 26.38], [0.53, 9.45, 26.32]], "relaxed_positions_A": [[0.2, 2.72, 7.16], [-1.8, 5.75, 7.34], [1.83, 4.14, 8.25], [-0.7, 6.94, 8.21], [-4.49, 5.81, 8.96], [-2.02, 7.9, 9.3], [0.45, 2.99, 9.77], [3.04, 5.03, 10.03], [-3.46, 6.72, 10.85], [-0.89, 9.25, 10.87], [0.25, 5.04, 11.67], [-2.24, 8.46, 12.08], [0.13, 2.42, 12.29], [-2.38, 5.88, 12.71], [1.35, 4.16, 13.5], [-1.2, 7.09, 13.5], [-0.02, 5.88, 14.29], [-2.53, 7.81, 14.77], [-0.17, 8.48, 14.85], [2.42, 4.99, 15.34], [1.05, 1.27, 16.13], [-1.5, 9.21, 16.13], [-0.32, 10.42, 16.92], [2.28, 3.05, 17.4], [-0.47, 7.81, 17.48], [-2.98, 5.88, 17.97], [0.75, 4.16, 18.76], [-1.8, 7.09, 18.76], [-0.62, 5.88, 19.55], [1.97, 2.42, 19.95], [-0.74, 8.48, 20.2], [1.81, 5.01, 20.61], [0.49, 1.28, 21.37], [3.02, 3.83, 21.4], [3.99, 5.18, 22.28], [1.78, 2.89, 22.48], [-0.86, 7.92, 22.96], [-3.62, 5.69, 23.2], [0.36, 4.0, 24.23], [-2.23, 6.8, 23.83], [-1.27, 5.73, 24.99], [1.98, 2.42, 25.01], [0.2, 8.15, 7.16], [3.31, 5.75, 7.34], [-3.28, 4.14, 8.25], [-0.7, 1.51, 8.21], [0.62, 5.81, 8.96], [-2.02, 2.47, 9.3], [0.45, 8.42, 9.77], [-2.07, 5.03, 10.03], [1.64, 6.72, 10.85], [-0.89, 3.82, 10.87], [0.25, 10.48, 11.67], [-2.24, 3.03, 12.08], [0.13, 7.85, 12.29], [2.73, 5.88, 12.71], [-3.75, 4.16, 13.5], [-1.2, 1.66, 13.5], [-0.02, 0.44, 14.29], [2.58, 7.81, 14.77], [-0.17, 3.05, 14.85], [-2.68, 4.99, 15.34], [1.05, 6.7, 16.13], [-1.5, 3.77, 16.13], [-0.32, 4.99, 16.92], [-2.83, 3.05, 17.4], [-0.47, 2.38, 17.48], [2.12, 5.88, 17.97], [0.75, 9.59, 18.76], [3.31, 7.09, 18.76], [4.49, 5.88, 19.55], [1.98, 7.82, 19.98], [-0.76, 3.07, 20.17], [-3.27, 4.99, 20.58], [0.48, 6.7, 21.43], [-2.07, 3.82, 21.42], [-1.06, 5.16, 22.3], [1.8, 8.3, 22.53], [-0.84, 2.5, 22.85], [1.45, 5.76, 23.43], [0.35, 9.51, 24.19], [3.0, 6.8, 23.83], [4.14, 5.8, 24.84], [2.41, 7.92, 25.15], [2.95, 4.03, 46.6], [-2.15, 5.76, 46.16], [-2.16, 2.3, 46.16], [-0.41, 4.03, 44.99], [1.21, 9.47, 44.99], [2.95, 6.67, 44.96], [-2.15, 6.83, 44.96], [-0.88, 7.88, 45.0], [1.67, 5.61, 45.0], [1.68, 2.45, 45.0], [4.23, 5.62, 45.0], [2.94, 7.53, 43.55], [-2.15, 5.97, 43.55], [2.95, 4.04, 42.96], [0.4, 1.32, 42.31], [0.4, 6.75, 42.32], [0.45, 9.46, 42.36], [0.34, 4.04, 42.35], [-2.16, 4.04, 41.6], [2.99, 5.8, 40.99], [-2.19, 7.7, 40.99], [-0.3, 9.45, 39.66], [1.1, 4.05, 39.66], [-2.17, 6.74, 39.66], [2.96, 6.76, 39.66], [-0.85, 2.32, 39.66], [-3.47, 5.75, 39.66], [1.63, 7.69, 39.66], [-0.83, 5.8, 39.66], [-2.19, 7.7, 38.33], [2.98, 5.8, 38.33], [-2.16, 4.03, 37.75], [0.4, 6.75, 37.04], [0.4, 1.32, 37.05], [0.4, 4.03, 37.05], [0.4, 9.46, 37.05], [2.95, 4.03, 36.34], [-2.12, 5.8, 35.76], [2.92, 7.7, 35.76], [-0.3, 4.02, 34.43], [1.1, 9.48, 34.43], [2.94, 6.74, 34.43], [-2.15, 6.76, 34.43], [-0.85, 7.75, 34.43], [1.64, 5.75, 34.43], [1.63, 2.26, 34.44], [4.27, 5.8, 34.43], [2.92, 7.7, 33.11], [-2.12, 5.8, 33.11], [2.95, 4.03, 32.53], [0.4, 1.32, 31.81], [0.4, 6.74, 31.81], [0.36, 9.48, 31.78], [0.44, 4.0, 31.78], [-2.16, 4.02, 31.12], [2.92, 5.85, 30.53], [-2.12, 7.69, 30.53], [-0.38, 9.49, 29.13], [1.17, 4.0, 29.13], [-2.11, 6.68, 29.24], [2.91, 6.83, 29.21], [-0.86, 2.34, 29.2], [-3.46, 5.75, 29.25], [1.61, 7.82, 29.22], [-0.8, 5.69, 29.3], [-2.05, 7.55, 27.88], [2.88, 5.89, 27.89], [-2.16, 4.13, 27.18], [0.46, 6.76, 26.82], [0.38, 1.33, 26.88], [0.2, 3.94, 26.38], [0.53, 9.46, 26.32]], "largest_force_eV_per_A": 0.043}, "notes_on_the_results": {"warnings": ["YTaO₄'s bare levels, and so the dipole, are those of its partly filled plane, and may be far from a real surface's. So may the line-up, where the crystals hardly bond."]}, "run_times": ["structure search with the learned potential PET-MAD and D3 (156 atoms): 643 s on 16 vCPUs (AMD EPYC).", "r²SCAN+rVV10 potentials and edges of a bulk crystal in our DFT code, 2 runs (12 to 18 atoms): 4 to 9 s each on 16 vCPUs (AMD EPYC).", "HSE06 band edges of a bulk crystal in our DFT code, 2 runs (12 to 18 atoms): 12 to 22 s each on 16 vCPUs (AMD EPYC, Intel Xeon).", "r²SCAN+rVV10 relaxation of a slab in our DFT code, 7 runs (72 to 156 atoms): 32 to 311 s each on 16 vCPUs (AMD EPYC, Intel Xeon).", "r²SCAN+rVV10 single point of a slab in our DFT code, 7 runs (72 to 156 atoms): 52 to 379 s each on 16 vCPUs (AMD EPYC, Intel Xeon)."]}